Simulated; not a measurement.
{"formula": "CsBiCr2O8", "space_group": "C2/m", "property": "orbital make-up of the electronic states", "method": {"name": "r²SCAN, with Löwdin's projections of the states", "program": "our DFT code", "known_error": "In our tests on 61 crystals, our DFT code and VASP agreed within 0.05 eV on a centre and 1 point on a share nine times in ten, but another choice of orbitals often changes a share by 10 to 60% of itself, and typically moves a centre by 0.1 eV, or by 0.3 for an early metal's d and 0.7 for a metal's p."}, "notes": ["Our DFT code projects the states on free atoms' orbitals, made orthogonal by Löwdin's method, and our own script averages over energy, so counts and shares are approximate.", "A shell's centre is the mean energy of the middle 80% of its filled states, over all its element's atoms, and its marks are the means around their 10% and 90% points. Its count includes its share of the bonds, so a formally empty shell has one too.", "What a shell has below the lowest energy that is counted, as in the 2s bands of N, O and F, is left out, so its count can be short.", "Energies are from the valence-band top, and states are counted down to −12 eV, or −17 for Cs 5p and Bi 6s. A shell may have gaps between its marks, so its centre is a mean and needn't be a level. Weight in a distant band can pull a mark far out, and the centre too.", "The shares of the highest filled and the lowest empty state are means over any states that are degenerate with them. Those within 0.3 eV can differ, since a flatter band nearby can outweigh that state.", "The rest of the states lies in shells that aren't named, such as most elements' outer s, or in no orbital, as between the atoms. Most metals' empty p shells aren't projected on, so their neighbours' counts and shares take in part of that weight.", "The empty d shell of Cs isn't projected on, so the other atoms' shares take in part of that weight.", "These states are calculated without spin–orbit coupling, which would split Bi 6p and Cs 5p.", "The remaining notes are on the crystal's structure and ground state.", "The gap in r²SCAN is typically 20 to 30% too narrow, by our tests.", "With spin–orbit coupling a gap in r²SCAN is usually too narrow, so it needn't be nearer the real one than the gap without."], "values": {"filled_shells": {"Cs 5p": {"electrons_per_atom": 6.0, "centre_eV": -6.18, "lower_mark_eV": -6.3, "upper_mark_eV": -5.2}, "Bi 6s": {"electrons_per_atom": 1.7, "centre_eV": -7.77, "lower_mark_eV": -9.4, "upper_mark_eV": -0.4}, "Bi 6p": {"electrons_per_atom": 1.1, "centre_eV": -4.44, "lower_mark_eV": -5.1, "upper_mark_eV": -1.9}, "Cr 3d": {"electrons_per_atom": 3.9, "centre_eV": -4.07, "lower_mark_eV": -5.0, "upper_mark_eV": -3.1}, "O 2p": {"electrons_per_atom": 4.7, "centre_eV": -2.59, "lower_mark_eV": -4.7, "upper_mark_eV": -1.0}}, "shares_within_0.3_eV_of_the_valence_band_top_percent": {"O 2p": 76, "Bi 6s": 14, "Cr 3d": 5, "the rest": 5}, "shares_within_0.3_eV_of_the_conduction_band_bottom_percent": {"Cr 3d": 54, "O 2p": 28, "Bi 6p": 12, "the rest": 6}, "shares_of_the_highest_filled_state_percent": {"O 2p": 76, "Bi 6s": 16, "Cr 3d": 2, "the rest": 6}, "shares_of_the_lowest_empty_state_percent": {"Cr 3d": 55, "O 2p": 24, "Bi 6p": 15, "the rest": 6}}, "structure": {"cell": {"a": 9.002, "b": 5.859, "c": 8.824, "beta": 97.38}, "sites": [["Cs", "2a", 0, 0, 0], ["Bi", "2c", 0, 0, 0.5], ["Cr", "4i", 0.3909, 0, 0.7034], ["O", "4i", 0.2581, 0, 0.5562], ["O", "4i", 0.3228, 0, 0.862], ["O", "8j", 0.0049, 0.2671, 0.3059]], "relaxed_in": "r²SCAN", "starting_structure": "a guess, made by putting other elements into another crystal's structure, and relaxing or resizing it with learned potentials"}, "ground_state": {"method": "r²SCAN", "program": "our DFT code", "energy_above_hull_meV_per_atom": 0, "magnetic_order": "none"}, "notes_on_the_results": {"notes": ["The highest energy at which Cs 5p holds most of the states is −6.04 eV, and the next band begins 0.80 eV above that."]}, "run_times": {"this_property": ["Our DFT code, r²SCAN single point with density of states (12 atoms, 75 k-points, 1,008-point k-mesh for the density of states): 36 s on 16 vCPUs (Intel Xeon)."]}}